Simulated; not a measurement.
{"series": "Adsorption of AlCl3 on H-ended Ge", "what_changes": "the face", "about": "These values are gathered from the members' own records, and the series may have further members that aren't given here. A pair of members is compared in the methods that have both. The methods disagree on it if two put it in opposite orders, each by more than any stated margin, and it's otherwise too close to tell if one is within that margin. Signs are counted likewise. A percentage is null where the mean size is within the margin. Agreement between methods doesn't show that they're right.", "quantities": [{"quantity": "adsorption energy, in eV", "methods_and_checks": ["Plane-wave PAW DFT, with one adsorbate in a periodic slab's cell. A learned potential proposed the poses, r²SCAN+rVV10 relaxed the best, and the other functionals took its lowest structure, which they relaxed again on metals and left as it was elsewhere, so another form may be lower in them. Each value is for the lowest structure found in which the adsorbate stays whole, counted from the clean slab and the free adsorbate, and is negative for binding. A member that reacted in every start, or in effect in its lowest structure, is missing. Reactions weren't searched for and no barrier was calculated, so a member with no remark on a lower product may be only metastable too. Members can also differ in their cell, as each one's coverage shows, and unlike surfaces in their slab's thickness and in how fully they're ended."], "members": [{"member": "Ge(100)-(2×1), with one H on each dimer atom", "note": "0.8 per nm²; Al bonded to the surface's H at 1.78 Å; counted from the monomer, though its vapour can be largely dimers; its class is unchecked against measurements", "r²SCAN+rVV10": -0.87, "rev-vdW-DF2": -0.79, "RPBE-D3": -0.8, "HSE06-D3": -1.05, "ωB97M-V": -0.91}, {"member": "Ge(110), with one H on each top Ge atom", "note": "0.7 per nm²; Al partly bonded to the surface's H at 1.83 Å; counted from the monomer, though its vapour can be largely dimers; its class is unchecked against measurements", "r²SCAN+rVV10": -0.76, "rev-vdW-DF2": -0.72, "RPBE-D3": -0.76, "HSE06-D3": -0.91, "ωB97M-V": -0.74}, {"member": "Ge(111), with one H on each top Ge atom", "note": "0.8 per nm²; Al bonded to the surface's H at 1.79 Å; counted from the monomer, though its vapour can be largely dimers; its class is unchecked against measurements", "r²SCAN+rVV10": -0.72, "rev-vdW-DF2": -0.7, "RPBE-D3": -0.73, "HSE06-D3": -0.92, "ωB97M-V": -0.71}], "agreement": {"margin": 0.05, "all methods": {"on_each_member's_sign": {"agree": 3, "disagree": 0}, "on_each_pair's_order": {"agree": 1, "disagree": 0, "too_close_to_tell": 2}}, "rev-vdW-DF2 against r²SCAN+rVV10": {"on_each_member's_sign": {"agree": 3, "disagree": 0}, "on_each_pair's_order": {"agree": 2, "disagree": 0, "too_close_to_tell": 1}, "mean_difference": 0.0467, "mean_absolute_difference_as_percent_of_the_mean_size": 6.0, "mean_absolute_difference_in_changes_between_members_as_percent_of_their_mean_size": 40.0}, "RPBE-D3 against r²SCAN+rVV10": {"on_each_member's_sign": {"agree": 3, "disagree": 0}, "on_each_pair's_order": {"agree": 1, "disagree": 0, "too_close_to_tell": 2}, "mean_difference": 0.02, "mean_absolute_difference_as_percent_of_the_mean_size": 3.4, "mean_absolute_difference_in_changes_between_members_as_percent_of_their_mean_size": 53.3}, "HSE06-D3 against r²SCAN+rVV10": {"on_each_member's_sign": {"agree": 3, "disagree": 0}, "on_each_pair's_order": {"agree": 2, "disagree": 0, "too_close_to_tell": 1}, "mean_difference": -0.177, "mean_absolute_difference_as_percent_of_the_mean_size": 22.6, "mean_absolute_difference_in_changes_between_members_as_percent_of_their_mean_size": 33.3}, "ωB97M-V against r²SCAN+rVV10": {"on_each_member's_sign": {"agree": 3, "disagree": 0}, "on_each_pair's_order": {"agree": 2, "disagree": 0, "too_close_to_tell": 1}, "mean_difference": -0.00333, "mean_absolute_difference_as_percent_of_the_mean_size": 3.0, "mean_absolute_difference_in_changes_between_members_as_percent_of_their_mean_size": 40.0}}}]}